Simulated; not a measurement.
{"formula": "Gd2TcGa6", "space_group": "Fm-3m", "property": "orbital make-up of the electronic states", "method": {"name": "r²SCAN, with Löwdin's projections of the states", "program": "our DFT code", "known_error": "In our tests on 61 crystals, our DFT code and VASP agreed within 0.05 eV on a centre and 1 point on a share nine times in ten, but another choice of orbitals often changes a share by 10 to 60% of itself, and typically moves a centre by 0.1 eV, or by 0.3 for an early metal's d and 0.7 for a metal's p."}, "notes": ["Our DFT code projects the states on free atoms' orbitals, made orthogonal by Löwdin's method, and our own script averages over energy, so counts and shares are approximate.", "A shell's centre is the mean energy of the middle 80% of its filled states, over all its element's atoms, and its marks are the means around their 10% and 90% points. Its count includes its share of the bonds, so a formally empty shell has one too.", "r²SCAN puts Gd's filled 4f states about 3 eV too high, and its empty ones too low.", "Energies are from the Fermi level, and states are counted down to −12 eV, or −17 for Gd 5d, Ga 4s and Ga 4p. A shell may have gaps between its marks, so its centre is a mean and needn't be a level. Weight in a distant band can pull a mark far out, and the centre too.", "Densities of states are of both spins, and are converged to about 5%, except beside narrow peaks and in dips. Those at the Fermi level are averaged over about 0.1 eV, so beside a steep edge they take in its tail.", "The rest of the states lies in shells that aren't named, such as most elements' outer s, or in no orbital, as between the atoms. Most metals' empty p shells aren't projected on, so their neighbours' counts and shares take in part of that weight.", "The d shell of Gd is wide enough to take in part of the neighbours' states, so its weight in the filled states and at the Fermi level can be too high.", "These states are calculated without spin–orbit coupling, which would split Gd 4f.", "The remaining notes are on the crystal's structure and ground state.", "r²SCAN can give a metal moments that are too large, or that the real one lacks, and can choose the wrong order."], "caution": "The crystal's structure or ground state is in some doubt; see the notes after the results.", "values": {"filled_shells": {"Gd 5d": {"electrons_per_atom": 2.2, "centre_eV": -2.79, "lower_mark_eV": -7.0, "upper_mark_eV": -0.6}, "Gd 4f": {"electrons_per_atom": 7.1, "centre_eV": -5.58, "lower_mark_eV": -5.6, "upper_mark_eV": -5.5}, "Tc 4d": {"electrons_per_atom": 6.2, "centre_eV": -2.28, "lower_mark_eV": -4.3, "upper_mark_eV": -0.5}, "Ga 4s": {"electrons_per_atom": 1.0, "centre_eV": -6.56, "lower_mark_eV": -10.3, "upper_mark_eV": -3.4}, "Ga 4p": {"electrons_per_atom": 2.1, "centre_eV": -3.32, "lower_mark_eV": -8.0, "upper_mark_eV": -1.0}}, "states_at_the_fermi_level_per_eV_per_atom": 0.35, "mean_states_per_eV_per_atom_in_ranges_from_the_fermi_level": {"−1.5 to 0 eV": 0.36, "−0.3 to 0 eV": 0.38, "0 to 0.3 eV": 0.34, "0 to 1.5 eV": 0.81}, "shares_at_the_fermi_level_percent": {"Ga 4p": 33, "Tc 4d": 29, "Gd 5d": 27, "Ga 4s": 4, "Gd 4f": 3, "the rest": 3}, "states_at_the_fermi_level_per_eV_per_atom_of_its_element": {"Gd 5d": 0.42, "Gd 4f": 0.051, "Tc 4d": 0.89, "Ga 4s": 0.022, "Ga 4p": 0.17}}, "structure": {"cell": {"a": 8.789}, "sites": [["Gd", "8c", 0.25, 0.25, 0.25], ["Tc", "4a", 0, 0, 0], ["Ga", "24e", 0.2859, 0, 0]], "relaxed_in": "r²SCAN", "starting_structure": "a guess, made by putting other elements into another crystal's structure, and relaxing or resizing it with learned potentials"}, "ground_state": {"method": "r²SCAN", "program": "our DFT code", "energy_above_hull_meV_per_atom": 17, "magnetic_order": "ferrimagnetic", "kind_of_order_is_decided_in_this_method": false}, "notes_on_the_results": {"notes": ["Within 1.5 eV of the Fermi level the density of states, per eV and atom and averaged over about 0.1 eV, is highest (4.13) at the upper end of that range. Within 1.5 eV of the Fermi level it is lowest (0.28) at −0.75 eV.", "The remaining notes are on the crystal's structure and ground state.", "The magnetic order is undecided, since the lowest states are too close to rank with confidence."]}, "run_times": {"this_property": ["Our DFT code, r²SCAN single point with density of states (9 atoms, 7×7×7 k-mesh, 13×13×13 k-mesh for the density of states, spin-polarised): 52 s on 16 vCPUs (Intel Xeon)."]}}